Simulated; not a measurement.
{"property": "ideal tensile strength", "host": "CoSi", "host_structure": "B20", "load": "tension along [1 1 1]", "series": ["Ideal strengths of B20 CoSi", "The ideal strength of B20 crystals in tension along [1 1 1]"], "definition": "The crystal is stretched along [1 1 1], which is z, with its atoms and the other five stresses relaxed. The x axis is along [2 -1 -1]. The ideal strength is the first peak of the true stress against the engineering strain, along a path that keeps the cell's periodicity and the symmetry that the load leaves. It is an upper bound for a crystal with no defects, and real ones usually fail far below it.", "method": "r²SCAN, PBEsol and RPBE each relaxed the crystal and followed its own path, in VASP 6.6.1 (a patched build), in a cell of 8 atoms with 1,024 k-points and Methfessel–Paxton smearing of 0.2 eV. All values are from plane waves to 600 eV and the PAW datasets Co_sv_GW and Si. Stresses were corrected for the basis's Pulay stress. An optimiser of ours relaxed whatever the load's symmetry leaves free, until what was left should change the stress by about 1% or 0.02 GPa, though a point, even the peak, can be some 6% high where the crystal is about to give way. The highest point was then nudged, within that symmetry, and relaxed again more tightly. A fall of under 2% or 0.12 GPa isn't counted as a peak. The peak is the highest calculated point, so its strain can be off by half a step, and its stress can be about 2% low. The runs had no spin, and at the highest stress a start from parallel moments found no lower state. r²SCAN's path was tested near its highest stress, and further back if it was unstable there. The test took the phonons by finite displacements (Phonopy), at the 2 wavevectors of a supercell of 16 atoms with 200 k-points, and long waves in every direction from the elastic constants under that stress. It misses instabilities at other wavevectors, and any that has healed by that strain. Wavevectors are in the conventional cell's reciprocal vectors. There is no spin–orbit coupling, zero-point motion or temperature.", "known_errors": "On the cases calculated so far, the main method missed its check against published measurements, most of them taken from abstracts or at second hand: the limit in tension should be at least the strength of the best whiskers, nanowires and sheets, and was 2.4 times that at the median of 31 axes. But it was over 10% below in 5, mostly fcc metals along [1 1 0], whose measurements are themselves doubtful. Over all, the order was right in 84% of the pairs whose measurements differ by over 30%. In a sample of cases, a finer k-mesh with less smearing moved most peaks by under 1%, but several metals' by up to 7%. Where a curve pauses, the mesh can also decide whether that pause counts as the first peak, and so change the value severalfold. Single points in a second code, our DFT code, on the same structures gave most peak stresses within 2%, and all over 1 GPa within 6%. A metal's first slope is less certain than its peak. ", "peak_stress_GPa": {"r2SCAN": 33.4, "PBEsol": 32.8, "RPBE": 28.0}, "agreement": "The methods span 5.4 GPa, or 17% of their mean size.", "strain_at_the_peak_percent": {"r2SCAN": 25.0, "PBEsol": 25.0, "RPBE": 25.0}, "how_the_path_ends": {"r2SCAN, PBEsol and RPBE": "The stress passes through a smooth peak."}, "earlier_instability": "In r²SCAN no tested phonon or long wave is clearly unstable at a strain of 20.0%, where the stress is 98% of its highest.", "peak_stress_over_modulus_under_this_load_r2SCAN": 0.097, "unstrained_crystal": {"space_group": "P2_13 (198)", "conventional_cell_to_which_the_indices_refer": {"r2SCAN": {"a_ang": 4.38}, "PBEsol": {"a_ang": 4.388}, "RPBE": {"a_ang": 4.455}}, "modulus_under_this_load_from_the_elastic_constants_r2SCAN_GPa": 344, "the_same_from_a_parabola_through_the_path's_first_three_points_r2SCAN_GPa": 343, "structure_r2SCAN": {"cell_ang": [[3.577, 0.0, 2.529], [-1.788, 3.097, 2.529], [-1.788, -3.097, 2.529]], "atoms_ang": ["Co 0.000 0.000 1.106", "Co -1.415 0.646 4.689", "Co 1.267 0.903 4.689", "Co 0.148 -1.549 4.689", "Si 0.000 0.000 6.401", "Si 1.453 -0.580 2.925", "Si -1.229 -0.969 2.925", "Si -0.224 1.549 2.925"]}}, "path_r2SCAN": {"columns": ["strain_percent", "stress_GPa", "energy_meV_per_atom", "volume_change_percent", "strain_along_x_percent", "strain_along_y_percent", "the_Co–Si_bond_that_stretches_most_ang"], "rows": ["0.0 | -0.03 | 0.0 | 0.0 | 0.0 | 0.0 | 2.292", "1.0 | 3.3 | 1.0 | 0.5 | -0.3 | -0.3 | 2.312", "2.5 | 7.92 | 6.4 | 1.2 | -0.6 | -0.6 | 2.342", "5.0 | 14.5 | 24.4 | 2.4 | -1.3 | -1.3 | 2.395", "7.5 | 20.0 | 51.9 | 3.6 | -1.8 | -1.8 | 2.452", "10.0 | 24.3 | 86.6 | 4.8 | -2.4 | -2.4 | 2.513", "12.5 | 27.6 | 126.8 | 5.9 | -3.0 | -3.0 | 2.573", "15.0 | 29.9 | 171.0 | 7.1 | -3.5 | -3.5 | 2.633", "17.5 | 31.7 | 217.8 | 8.2 | -4.0 | -4.0 | 2.691", "20.0 | 32.7 | 266.2 | 9.4 | -4.5 | -4.5 | 2.747", "22.5 | 33.3 | 315.3 | 10.5 | -5.0 | -5.0 | 2.805", "25.0 | 33.4 | 364.3 | 11.6 | -5.5 | -5.5 | 2.889", "27.5 | 33.1 | 412.6 | 12.7 | -6.0 | -6.0 | 2.955", "30.0 | 32.2 | 459.4 | 13.4 | -6.6 | -6.6 | 3.097"]}, "tests_of_stability_r2SCAN": {"columns": ["strain_percent", "lowest_phonon", "stiffness_of_the_softest_long_wave_GPa"], "rows": ["20.0 | 2.68 THz at q = (0.5, 0.5, 0.5) | 23.2"]}, "path_PBEsol_strain_percent_and_stress_GPa": "0.0 -0.02; 1.0 3.18; 2.5 7.61; 5.0 14.0; 7.5 19.3; 10.0 23.5; 12.5 26.7; 15.0 29.1; 17.5 30.9; 20.0 32.0; 22.5 32.7; 25.0 32.8; 27.5 32.8; 30.0 32.0", "path_RPBE_strain_percent_and_stress_GPa": "0.0 -0.05; 1.0 2.85; 2.5 6.76; 5.0 12.3; 7.5 17.0; 10.0 20.5; 12.5 23.2; 15.0 25.3; 17.5 26.6; 20.0 27.5; 22.5 27.9; 25.0 28.0; 27.5 27.8; 30.0 26.9", "at_the_highest_stress_r2SCAN": {"space_group": "R3 (146)", "stresses_xx_yy_zz_yz_xz_xy_GPa_tension_positive": [-0.01, -0.01, 33.4, 0.0, 0.0, 0.0], "bonds_in_the_cell_with_their_lengths_unstrained_and_here_ang": ["1 Co–Si: 2.29 to 2.89", "3 Co–Co: 2.69 to 3.29", "3 Si–Si: 2.71 to 3.30", "3 Co–Si: 2.40 to 2.81", "3 Co–Si: 2.31 to 2.54", "3 Si–Si: 2.71 to 2.97", "3 Co–Si: 2.31 to 2.53", "7 more sets", "3 Co–Si: 2.31 to 2.22", "3 Si–Si: 2.71 to 2.55", "3 Co–Co: 2.69 to 2.52"], "structure": {"cell_ang": [[3.379, 0.0, 3.161], [-1.69, 2.927, 3.161], [-1.69, -2.927, 3.161]], "atoms_ang": ["Co 0.000 0.000 1.326", "Co -1.322 0.609 5.840", "Co 1.188 0.841 5.840", "Co 0.134 -1.449 5.840", "Si 0.000 0.000 7.922", "Si 1.368 -0.540 3.723", "Si -1.152 -0.915 3.723", "Si -0.216 1.455 3.723"]}}, "run_times": ["r²SCAN relaxation of the crystal, in VASP (8 atoms): 1,142 s on 32 vCPUs (AMD EPYC).", "r²SCAN relaxations along the path, in VASP, 3 runs (8 atoms): 662 to 1,392 s each on 32 vCPUs (AMD EPYC, Intel Xeon).", "r²SCAN single point at the peak, and a trial of moments, in VASP (8 atoms): 527 s on 32 vCPUs (Intel Xeon).", "r²SCAN phonons and stiffness of the unstrained crystal, in VASP (32 atoms): 4,836 s on 32 vCPUs (AMD EPYC).", "r²SCAN phonons and stiffness of the strained crystal, in VASP (16 atoms): 13,942 s on 32 vCPUs (AMD EPYC).", "PBEsol relaxation of the crystal, in VASP (8 atoms): 95 s on 32 vCPUs (AMD EPYC).", "PBEsol relaxations along the path, in VASP (8 atoms): 1,090 s on 32 vCPUs (AMD EPYC).", "RPBE relaxation of the crystal, in VASP (8 atoms): 142 s on 32 vCPUs (Intel Xeon).", "RPBE relaxations along the path, in VASP, 2 runs (8 atoms): 226 to 1,368 s each on 32 vCPUs (AMD EPYC, Intel Xeon)."]}